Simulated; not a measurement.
{"material": "Pa-3 PdSb₂(110) on Immm RbO(011)", "family": "metals on semiconductors and insulators", "design": {"substrate": "RbO", "film": "PdSb2", "fit": 1}, "method": "One abrupt interface between two stoichiometric slabs in vacuum, at 0 K, with the film strained to the substrate. Indices are on the axes of each space group's standard setting. Each crystal was relaxed beforehand in r²SCAN+rVV10 in VASP. The learned potential PET-MAD ranked its faces and endings, and with D3 chose the arrangement, and but for magnetic metals and some other magnets set the film's thinning and inner displacements and each slab's far face, which DFT holds as they are. r²SCAN+rVV10 in our DFT code (PAW, 480 eV, dipole correction) relaxed up to 6 Å on each side of the interface, and the same atoms of each slab alone, for up to three pairs of endings. The values are those of the pair with the highest work of separation less the cost of its two cuts, which is the potential's less what the bare slabs gain in DFT. Band edges are those of the unstrained bulk crystals in HSE06, plus any spin–orbit shift from r²SCAN in VASP, lined up by the atoms' potentials in each slab's middle, and followed to the interface along any field there.", "check_against_measurements": {"summary": "The barriers were compared with published measurements on 249 pairs, whatever face was measured and with a pair's two barriers related by its measured gap, and were 0.45 eV off for electrons and 0.53 for holes (root mean square), with the largest misses on wide gaps. Their differences between two substrates under one metal beat predicting none, though for electrons only narrowly without the gaps of over 5 eV, but those between two metals on one substrate didn't: they were 0.44 eV off against 0.38, though 70% of those measured at 0.2 eV or more had the right sign. The works were compared with those of 62 pairs, mostly from liquid drops on ceramics or glass and then raised by 28% (the median by which the solid metals' calculated surface energies exceed their liquids' measured surface tensions), and were 0.76 J/m² too high on average, most of all on nitrides, SiC and diamond, and their differences were worse than predicting none (1.04 against 0.54 J/m²). The dipole is unchecked. Where two metals' barriers were calculated to differ by 0.65 eV or more, the measured difference was typically a third of that, so a ranking of metals is the calculation's, and may not hold in real contacts. The 25 electron barriers that were calculated at 0.6 eV or less, with 1.5 eV or more for holes, were 0.5 eV too low on average. About a fifth of the library was added after this comparison: most of its magnets, ordered alloys and semimetals, every crystal of over 24 atoms, and those with Pr, Nd or a noble gas. Eleven electron barriers with those metals, seven of them Cr's, were then 0.77 eV off, or 0.43 without Cr on BN, which was 2.2 eV too low. Three more were stopped unfinished.", "properties": {"electron barrier": {"bar": "missed, with an error in a change of substrate of 0.63 eV, against a bar of 0.40 and 1.31 for predicting no change", "least_change_taken_as_resolved": "0.65 eV"}, "hole barrier": {"bar": "missed, with an error in a change of substrate of 0.80 eV, against a bar of 0.40 and 1.71 for predicting no change", "least_change_taken_as_resolved": "0.8 eV"}}, "failed": {"a barrier's change between two metals on one substrate": "an error of 0.44 eV, against a bar of 0.40 and 0.38 for predicting no change", "work of separation": "an error in a change of 1.04 J/m², against a bar of 0.45 and 0.54 for predicting no change"}}, "known_limit": "Against measurements of liquid metals on crystals with a gap, this method's works of separation did worse than predicting no change. They are those of ideal, clean faces, and can be many times the measured ones, above all on diamond, SiC and nitrides. Our DFT code often warns that a k-mesh, which is shifted off Γ, lacks the crystal's symmetry. For 107 bulk crystals with that warning, the HSE06 gaps were within 0.1 eV of VASP's. Its effect on the slabs is untested.", "warnings": ["Nothing tests how far the two crystals would react in time, or whether this interface could be grown. Other faces, endings or oxygen contents can give very different values."], "caution": "Some of these results are doubtful; see the notes after them.", "substrate": {"formula": "RbO", "space_group": "Immm", "lattice_lengths_A": [4.14, 5.951, 7.025], "face": "(011)", "cells_in_the_ending": 1, "outer_planes_before_relaxing": "Rb, O at 0.5 Å, O at 1.7 Å, Rb at 2.2 Å", "on_the_relaxed_bare_face": "each element's outermost atom lies at a depth of 0.0 Å for Rb and 0.6 Å for O", "hse06_gap_eV": 3.5, "r2scan_rvv10_gap_without_spin_orbit_coupling_eV": 2.21, "spin_orbit_coupling_included": true, "bare_ionisation_energy_eV": 2.63, "bare_electron_affinity_eV": -0.87}, "film": {"formula": "PdSb2", "space_group": "Pa-3", "lattice_lengths_A": [6.495, 6.495, 6.495], "face": "(110)", "cells_in_the_ending": 1, "outer_planes_before_relaxing": "Pd₂Sb₂, Sb₂ at 1.1 Å, Pd₂Sb₂ at 2.3 Å", "on_the_relaxed_bare_face": "each element's outermost atom lies at a depth of 0.0 Å for Sb and 0.5 Å for Pd", "note": "The lattice lengths are the unstrained crystal's, and the bare levels the strained film's.", "bare_work_function_eV": 4.58}, "fit": "2 cells of PdSb₂(110) on 6 of RbO(011), with [1-10] along [01-1], in 114.3 Å² and 168 atoms; the film is strained by +0.2% and −4.4% in the plane and +2.3% along its normal", "values": {"electron_barrier_eV": 2.65, "hole_barrier_eV": 0.84, "work_of_separation_J_per_m2": 0.44, "shortest_distance_across_A": 3.37, "interface_dipole_eV": 2.79}, "standard_errors": {"work_of_separation_J_per_m2": 0.03, "electron_barrier_eV": 0.01, "hole_barrier_eV": 0.01, "interface_dipole_eV": 0.07, "shortest_distance_across_A": 0.21}, "definitions": {"electron_barrier_eV": "The substrate's conduction edge less the Fermi level.", "hole_barrier_eV": "The Fermi level less the substrate's valence edge.", "work_of_separation_J_per_m2": "The energy to part the interface into two relaxed slabs, with the film still strained.", "shortest_distance_across_A": "The shortest distance between an atom of the substrate and one of the film.", "interface_dipole_eV": "How far joining raises the film's levels against the substrate's, from where a common vacuum level puts them.", "standard_errors": "Rough allowances for tied endings, a field in a slab, charge in r²SCAN's bands or a semimetal's gap on the k-mesh. They aren't statistical, and leave out the method's own error."}, "search": ["the learned potential PET-MAD, with D3's dispersion, relaxed 48 placings of 3 pairs of endings, and has a work of separation of 0.53 J/m² for this one", "RbO ends, before relaxing and in one cell of its face, in Rb, O at 0.5 Å, O at 1.7 Å, Rb at 2.2 Å", "PdSb₂ ends, before relaxing and in one cell of its face, in Pd₂Sb₂, Sb₂ at 1.1 Å, Pd₂Sb₂ at 2.3 Å"], "other_endings": ["in the same DFT with PdSb₂ ending in Sb, Pd₂Sb₂ at 1.2 Å, Sb₂ at 2.3 Å (the cut goes through a plane of Sb₂, and leaves it partly filled, with Sb), which ranks 0.05 J/m² behind: electron barrier 2.67 eV, hole barrier 0.83 eV, dipole +2.87 eV and work of separation 0.42 J/m², with a bare work function of 4.67 eV for PdSb₂ and Sb–O nearest across (its joined cell's furthest atom, of Sb, moved 0.91 Å)", "in the same DFT with PdSb₂ ending in Sb₂, Pd₂Sb₂ at 1.2 Å, Sb₂ at 2.3 Å, which ranks 0.06 J/m² behind: electron barrier 2.66 eV, hole barrier 0.83 eV, dipole +2.93 eV and work of separation 0.38 J/m², with a bare work function of 4.72 eV for PdSb₂ and Sb–Rb nearest across (its joined cell's furthest atom, of Sb, moved 1.06 Å)", "another pair of endings ties with the first, in this ranking or in the potential's alone, so its values could have come first"], "bonding": "shortest distance across 3.37 Å (Sb–Rb, the film's atom first); contacts within 1.17 times their covalent radii and 0.7 Å of both atoms' shortest: Sb–Rb 8.7 per nm² at 3.37–4.11 Å, Pd–Rb 3.5 per nm² at 3.82–4.17 Å", "structure": {"cell_A": [[0.0, 9.207, 0.0], [-12.42, 0.0, 0.0], [0.0, 0.0, 46.08]], "symbols": "Rb O O Rb Rb O O Rb Rb O O Rb Rb O O Rb Rb O O Rb Rb O O Rb Rb O O Rb Rb O O Rb Rb O O Rb Rb O O Rb Rb O O Rb Rb O O Rb Rb O O Rb Rb O O Rb Rb O O Rb Rb O O Rb Rb O O Rb Rb O O Rb Rb O O Rb Rb O O Rb Rb O O Rb Rb O O Rb Rb O O Rb Rb O O Rb Sb Sb Pd Pd Sb Sb Sb Sb Pd Pd Sb Sb Sb Sb Pd Pd Sb Sb Sb Sb Pd Pd Sb Sb Sb Sb Pd Pd Sb Sb Sb Sb Pd Pd Sb Sb Sb Sb Pd Pd Sb Sb Sb Sb Pd Pd Sb Sb Sb Sb Pd Pd Sb Sb Sb Sb Pd Pd Sb Sb Sb Sb Pd Pd Sb Sb Sb Sb Pd Pd Sb Sb", "substrate_atoms": 96, "positions_from_the_learned_potential_A": [[-8.29, 1.63, 6.99], [-8.3, 4.46, 7.55], [-6.23, 0.84, 8.7], [-6.22, 3.65, 9.24], [-6.21, 0.91, 11.56], [-6.21, 3.7, 12.1], [-8.28, 0.08, 13.25], [-8.28, 2.88, 13.79], [-8.28, 0.15, 16.1], [-8.28, 2.95, 16.64], [-8.28, 3.93, 17.79], [-6.21, 2.13, 18.35], [-8.33, 4.04, 20.68], [-6.16, 2.18, 21.09], [-6.2, 3.18, 22.19], [-8.28, 1.41, 22.72], [-10.36, 6.23, 6.99], [-10.37, 9.06, 7.55], [-8.3, 5.44, 8.7], [-8.29, 8.25, 9.24], [-8.28, 5.51, 11.56], [-8.28, 8.31, 12.1], [-10.35, 4.68, 13.25], [-10.35, 7.48, 13.79], [-10.35, 4.75, 16.1], [-10.35, 7.55, 16.64], [-10.35, 8.53, 17.79], [-8.27, 6.75, 18.36], [-10.36, 8.53, 20.71], [-8.26, 6.74, 21.18], [-8.23, 7.78, 22.24], [-10.25, 6.09, 23.33], [-4.15, 1.63, 6.99], [-4.16, 4.46, 7.55], [-2.09, 0.84, 8.7], [-2.08, 3.65, 9.24], [-2.07, 0.91, 11.56], [-2.07, 3.7, 12.1], [-4.14, 0.08, 13.25], [-4.14, 2.88, 13.79], [-4.14, 0.15, 16.1], [-4.14, 2.95, 16.64], [-4.14, 3.93, 17.79], [-2.06, 2.13, 18.38], [-4.07, 3.98, 20.71], [-2.09, 2.12, 21.23], [-2.09, 3.09, 22.35], [-4.21, 1.44, 23.17], [-6.22, 6.23, 6.99], [-6.23, 9.06, 7.55], [-4.16, 5.44, 8.7], [-4.15, 8.25, 9.24], [-4.14, 5.51, 11.56], [-4.14, 8.31, 12.1], [-6.21, 4.68, 13.25], [-6.21, 7.48, 13.79], [-6.21, 4.75, 16.1], [-6.21, 7.55, 16.64], [-6.21, 8.53, 17.79], [-4.13, 6.73, 18.37], [-6.11, 8.57, 20.72], [-4.06, 6.75, 21.25], [-4.08, 7.74, 22.35], [-6.16, 5.98, 22.98], [-0.01, 1.63, 6.99], [-0.02, 4.46, 7.55], [-10.37, 0.84, 8.7], [-10.36, 3.65, 9.24], [-10.35, 0.91, 11.56], [-10.35, 3.7, 12.1], [-0.0, 0.08, 13.25], [-0.0, 2.88, 13.79], [-0.0, 0.15, 16.1], [-0.0, 2.95, 16.64], [-0.0, 3.93, 17.79], [-10.36, 2.13, 18.35], [-0.04, 4.0, 20.77], [-10.4, 2.18, 21.1], [-10.37, 3.11, 22.26], [-12.38, 1.37, 23.04], [-2.08, 6.23, 6.99], [-2.09, 9.06, 7.55], [-0.02, 5.44, 8.7], [-0.01, 8.25, 9.24], [-0.0, 5.51, 11.56], [-0.0, 8.31, 12.1], [-2.07, 4.68, 13.25], [-2.07, 7.48, 13.79], [-2.07, 4.75, 16.1], [-2.07, 7.55, 16.64], [-2.07, 8.53, 17.79], [-12.42, 6.73, 18.38], [-2.02, 8.57, 20.79], [-12.37, 6.71, 21.29], [-12.36, 7.74, 22.36], [-2.01, 6.02, 23.21], [-9.56, 0.81, 39.09], [-6.92, 2.35, 38.93], [-7.25, 4.56, 37.56], [-7.34, 0.14, 37.6], [-9.65, 3.4, 37.64], [-5.01, 5.95, 37.83], [-8.02, 6.96, 36.69], [-4.85, 0.03, 36.69], [-4.12, 2.29, 35.3], [-4.18, 6.92, 35.42], [-6.46, 3.5, 35.32], [-7.97, 1.11, 35.26], [-9.62, 4.65, 34.22], [-6.56, 6.9, 34.22], [-7.25, 9.19, 33.0], [-7.26, 4.59, 33.0], [-9.62, 7.98, 32.99], [-4.87, 1.2, 33.01], [-7.98, 2.29, 31.86], [-4.89, 4.59, 31.79], [-4.18, 6.91, 30.67], [-4.12, 2.26, 30.66], [-6.56, 8.09, 30.68], [-8.01, 5.67, 30.63], [-9.81, 9.17, 29.37], [-6.46, 2.24, 29.4], [-7.21, 4.57, 28.35], [-7.34, 9.17, 28.41], [-9.59, 3.49, 28.39], [-4.79, 5.68, 28.34], [-7.19, 6.51, 26.46], [-5.15, 0.36, 26.85], [-5.41, 3.01, 26.88], [-4.49, 7.1, 26.25], [-7.72, 3.68, 25.7], [-8.16, 0.5, 25.96], [-3.34, 0.81, 39.09], [-0.71, 2.35, 38.93], [-1.04, 4.56, 37.56], [-1.13, 0.14, 37.6], [-3.44, 3.4, 37.64], [-11.22, 5.95, 37.83], [-1.81, 6.96, 36.69], [-11.06, 0.03, 36.69], [-10.33, 2.29, 35.3], [-10.39, 6.92, 35.42], [-0.25, 3.5, 35.32], [-1.76, 1.11, 35.26], [-3.41, 4.65, 34.22], [-0.35, 6.9, 34.22], [-1.04, 9.19, 33.0], [-1.05, 4.59, 33.0], [-3.41, 7.98, 32.99], [-11.08, 1.2, 33.01], [-1.77, 2.29, 31.86], [-11.1, 4.59, 31.79], [-10.4, 6.9, 30.68], [-10.35, 2.28, 30.67], [-0.34, 8.17, 30.62], [-1.78, 5.74, 30.64], [-3.59, 9.16, 29.35], [-0.28, 2.38, 29.43], [-0.98, 4.79, 28.27], [-1.15, 0.09, 28.31], [-3.18, 3.27, 28.31], [-11.01, 5.91, 28.27], [-1.91, 7.03, 26.97], [-11.42, 0.16, 26.67], [-10.12, 2.4, 26.12], [-9.46, 7.67, 27.11], [-0.04, 3.69, 25.95], [-2.01, 1.57, 26.25]], "relaxed_positions_A": [[-8.29, 1.63, 6.99], [-8.3, 4.46, 7.55], [-6.23, 0.84, 8.7], [-6.22, 3.65, 9.24], [-6.21, 0.91, 11.56], [-6.21, 3.7, 12.1], [-8.28, 0.08, 13.25], [-8.28, 2.88, 13.79], [-8.28, 0.15, 16.1], [-8.28, 2.95, 16.64], [-8.28, 3.93, 17.79], [-6.21, 2.13, 18.34], [-8.33, 4.11, 20.61], [-6.23, 2.23, 21.14], [-6.27, 3.24, 22.21], [-8.39, 1.46, 22.69], [-10.36, 6.23, 6.99], [-10.37, 9.06, 7.55], [-8.3, 5.44, 8.7], [-8.29, 8.25, 9.24], [-8.28, 5.51, 11.56], [-8.28, 8.31, 12.1], [-10.35, 4.68, 13.25], [-10.35, 7.48, 13.79], [-10.35, 4.75, 16.1], [-10.35, 7.55, 16.64], [-10.35, 8.53, 17.79], [-8.28, 6.74, 18.33], [-10.41, 8.58, 20.63], [-8.32, 6.79, 21.19], [-8.32, 7.85, 22.21], [-10.37, 6.08, 23.21], [-4.15, 1.63, 6.99], [-4.16, 4.46, 7.55], [-2.09, 0.84, 8.7], [-2.08, 3.65, 9.24], [-2.07, 0.91, 11.56], [-2.07, 3.7, 12.1], [-4.14, 0.08, 13.25], [-4.14, 2.88, 13.79], [-4.14, 0.15, 16.1], [-4.14, 2.95, 16.64], [-4.14, 3.93, 17.79], [-2.08, 2.12, 18.35], [-4.17, 4.05, 20.67], [-2.17, 2.18, 21.21], [-2.15, 3.18, 22.29], [-4.28, 1.45, 23.15], [-6.22, 6.23, 6.99], [-6.23, 9.06, 7.55], [-4.16, 5.44, 8.7], [-4.15, 8.25, 9.24], [-4.14, 5.51, 11.56], [-4.14, 8.31, 12.1], [-6.21, 4.68, 13.25], [-6.21, 7.48, 13.79], [-6.21, 4.75, 16.1], [-6.21, 7.55, 16.64], [-6.21, 8.53, 17.79], [-4.14, 6.73, 18.35], [-6.2, 8.62, 20.67], [-4.16, 6.79, 21.26], [-4.17, 7.81, 22.32], [-6.26, 6.06, 23.05], [-0.01, 1.63, 6.99], [-0.02, 4.46, 7.55], [-10.37, 0.84, 8.7], [-10.36, 3.65, 9.24], [-10.35, 0.91, 11.56], [-10.35, 3.7, 12.1], [0.0, 0.08, 13.25], [0.0, 2.88, 13.79], [0.0, 0.15, 16.1], [0.0, 2.95, 16.64], [0.0, 3.93, 17.79], [-10.36, 2.13, 18.32], [-0.11, 4.07, 20.66], [-10.44, 2.28, 21.04], [-10.42, 3.24, 22.15], [-12.42, 1.43, 22.87], [-2.08, 6.23, 6.99], [-2.09, 9.06, 7.55], [-0.02, 5.44, 8.7], [-0.01, 8.25, 9.24], [0.0, 5.51, 11.56], [0.0, 8.31, 12.1], [-2.07, 4.68, 13.25], [-2.07, 7.48, 13.79], [-2.07, 4.75, 16.1], [-2.07, 7.55, 16.64], [-2.07, 8.53, 17.79], [-12.43, 6.73, 18.34], [-2.12, 8.61, 20.71], [-12.44, 6.77, 21.24], [-12.44, 7.82, 22.27], [-2.08, 6.05, 23.14], [-9.46, 0.77, 39.16], [-6.83, 2.31, 39.01], [-7.16, 4.52, 37.63], [-7.25, 0.1, 37.67], [-9.56, 3.36, 37.72], [-4.91, 5.91, 37.91], [-7.93, 6.92, 36.77], [-4.76, -0.0, 36.76], [-4.02, 2.25, 35.37], [-4.09, 6.88, 35.49], [-6.37, 3.46, 35.39], [-7.88, 1.07, 35.33], [-9.53, 4.61, 34.29], [-6.47, 6.86, 34.3], [-7.15, 9.16, 33.07], [-7.16, 4.55, 33.07], [-9.53, 7.94, 33.07], [-4.78, 1.16, 33.08], [-7.89, 2.25, 31.94], [-4.8, 4.55, 31.86], [-4.05, 6.86, 30.77], [-4.03, 2.24, 30.73], [-6.45, 8.05, 30.75], [-7.9, 5.65, 30.7], [-9.54, 9.14, 29.59], [-6.37, 2.23, 29.55], [-7.12, 4.56, 28.42], [-7.14, 9.13, 28.42], [-9.57, 3.59, 28.47], [-4.66, 5.63, 28.54], [-7.08, 6.78, 26.84], [-4.78, 0.04, 26.98], [-5.9, 2.37, 26.94], [-4.38, 6.81, 26.29], [-7.83, 3.83, 25.84], [-7.95, 0.76, 25.96], [-3.25, 0.77, 39.16], [-0.62, 2.31, 39.01], [-0.95, 4.52, 37.63], [-1.04, 0.1, 37.67], [-3.35, 3.36, 37.72], [-11.12, 5.91, 37.91], [-1.72, 6.92, 36.77], [-10.97, -0.0, 36.76], [-10.23, 2.25, 35.37], [-10.3, 6.88, 35.49], [-0.16, 3.46, 35.39], [-1.67, 1.07, 35.33], [-3.32, 4.61, 34.29], [-0.26, 6.86, 34.3], [-0.94, 9.16, 33.07], [-0.95, 4.55, 33.07], [-3.32, 7.94, 33.07], [-10.99, 1.16, 33.08], [-1.68, 2.25, 31.94], [-11.01, 4.55, 31.86], [-10.3, 6.87, 30.76], [-10.28, 2.25, 30.71], [-0.28, 8.04, 30.7], [-1.68, 5.6, 30.67], [-3.39, 9.15, 29.51], [-0.21, 2.2, 29.47], [-0.95, 4.54, 28.33], [-1.0, -0.1, 28.34], [-3.38, 3.13, 28.17], [-11.03, 6.01, 28.33], [-1.83, 6.76, 26.97], [-11.47, 0.22, 26.3], [-10.11, 2.47, 26.18], [-9.51, 7.98, 27.24], [-0.11, 3.5, 26.02], [-1.79, 1.08, 26.07]], "largest_force_eV_per_A": 0.028}, "notes_on_the_results": {"warnings": ["The joined cell has rearranged, moving an atom of Pd in PdSb₂ by 2.1 Å, and another search could end elsewhere.", "Alone, the slab of PdSb₂ has rearranged, moving an atom of Pd by 2.1 Å. Its bare levels are that slab's, and the work is measured against it."]}, "run_times": ["structure search with the learned potential PET-MAD and D3 (168 atoms): 435 s on 16 vCPUs (AMD EPYC).", "r²SCAN+rVV10 potentials and edges of a bulk crystal in our DFT code (4 atoms): 5 s on 16 vCPUs (AMD EPYC).", "HSE06 band edges of a bulk crystal in our DFT code (4 atoms): 6 s on 16 vCPUs (AMD EPYC).", "r²SCAN+rVV10 relaxation of a slab in our DFT code, 7 runs (72 to 168 atoms): 108 to 3,411 s each on 16 vCPUs (Intel Xeon).", "r²SCAN+rVV10 single point of a slab in our DFT code, 3 runs (168 atoms): 475 to 657 s each on 60 vCPUs (Intel Xeon).", "r²SCAN+rVV10 single point of a slab in our DFT code, 4 runs (72 to 96 atoms): 196 to 270 s each on 16 vCPUs (Intel Xeon)."]}